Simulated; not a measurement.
{"material": "Immm Nb₃B₄(001) on F-43m ZnSe(110)", "family": "metals on semiconductors and insulators", "design": {"substrate": "ZnSe", "film": "Nb3B4", "fit": 1}, "method": "One abrupt interface between two stoichiometric slabs in vacuum, at 0 K, with the film strained to the substrate. Indices are on the axes of each space group's standard setting. Each crystal was relaxed beforehand in r²SCAN+rVV10 in VASP. The learned potential PET-MAD ranked its faces and endings, and with D3 chose the arrangement, and but for magnetic metals and some other magnets set the film's thinning and inner displacements and each slab's far face, which DFT holds as they are. r²SCAN+rVV10 in our DFT code (PAW, 480 eV, dipole correction) relaxed up to 6 Å on each side of the interface, and the same atoms of each slab alone, for up to three pairs of endings. The values are those of the pair with the highest work of separation less the cost of its two cuts, which is the potential's less what the bare slabs gain in DFT. Band edges are those of the unstrained bulk crystals in HSE06, plus any spin–orbit shift from r²SCAN in VASP, lined up by the atoms' potentials in each slab's middle, and followed to the interface along any field there.", "check_against_measurements": {"summary": "The barriers were compared with published measurements on 249 pairs, whatever face was measured and with a pair's two barriers related by its measured gap, and were 0.45 eV off for electrons and 0.53 for holes (root mean square), with the largest misses on wide gaps. Their differences between two substrates under one metal beat predicting none, though for electrons only narrowly without the gaps of over 5 eV, but those between two metals on one substrate didn't: they were 0.44 eV off against 0.38, though 70% of those measured at 0.2 eV or more had the right sign. The works were compared with those of 62 pairs, mostly from liquid drops on ceramics or glass and then raised by 28% (the median by which the solid metals' calculated surface energies exceed their liquids' measured surface tensions), and were 0.76 J/m² too high on average, most of all on nitrides, SiC and diamond, and their differences were worse than predicting none (1.04 against 0.54 J/m²). The dipole is unchecked. Where two metals' barriers were calculated to differ by 0.65 eV or more, the measured difference was typically a third of that, so a ranking of metals is the calculation's, and may not hold in real contacts. The 25 electron barriers that were calculated at 0.6 eV or less, with 1.5 eV or more for holes, were 0.5 eV too low on average. About a fifth of the library was added after this comparison: most of its magnets, ordered alloys and semimetals, every crystal of over 24 atoms, and those with Pr, Nd or a noble gas. Eleven electron barriers with those metals, seven of them Cr's, were then 0.77 eV off, or 0.43 without Cr on BN, which was 2.2 eV too low. Three more were stopped unfinished.", "properties": {"electron barrier": {"bar": "missed, with an error in a change of substrate of 0.63 eV, against a bar of 0.40 and 1.31 for predicting no change", "least_change_taken_as_resolved": "0.65 eV"}, "hole barrier": {"bar": "missed, with an error in a change of substrate of 0.80 eV, against a bar of 0.40 and 1.71 for predicting no change", "least_change_taken_as_resolved": "0.8 eV"}}, "failed": {"a barrier's change between two metals on one substrate": "an error of 0.44 eV, against a bar of 0.40 and 0.38 for predicting no change", "work of separation": "an error in a change of 1.04 J/m², against a bar of 0.45 and 0.54 for predicting no change"}}, "known_limit": "Against measurements of liquid metals on crystals with a gap, this method's works of separation did worse than predicting no change. They are those of ideal, clean faces, and can be many times the measured ones, above all on diamond, SiC and nitrides. Our DFT code often warns that a k-mesh, which is shifted off Γ, lacks the crystal's symmetry. For 107 bulk crystals with that warning, the HSE06 gaps were within 0.1 eV of VASP's. Its effect on the slabs is untested.", "warnings": ["Nothing tests how far the two crystals would react in time, or whether this interface could be grown. Other faces, endings or oxygen contents can give very different values."], "caution": "Some of these results are doubtful; see the notes after them.", "substrate": {"formula": "ZnSe", "space_group": "F-43m", "lattice_lengths_A": [5.645, 5.645, 5.645], "face": "(110)", "cells_in_the_ending": 1, "outer_planes_before_relaxing": "ZnSe, ZnSe at 2.0 Å", "on_the_relaxed_bare_face": "each element's outermost atom lies at a depth of 0.0 Å for Se and 0.6 Å for Zn", "hse06_gap_eV": 2.34, "r2scan_rvv10_gap_without_spin_orbit_coupling_eV": 1.87, "spin_orbit_coupling_included": true, "bare_ionisation_energy_eV": 6.18, "bare_electron_affinity_eV": 3.83}, "film": {"formula": "Nb3B4", "space_group": "Immm", "lattice_lengths_A": [3.141, 3.298, 14.069], "face": "(001)", "cells_in_the_ending": 1, "outer_planes_before_relaxing": "Nb, B at 0.7 Å, B at 1.7 Å, Nb at 2.6 Å", "on_the_relaxed_bare_face": "each element's outermost atom lies at a depth of 0.0 Å for Nb and 0.7 Å for B", "note": "The lattice lengths are the unstrained crystal's, and the bare levels the strained film's.", "bare_work_function_eV": 4.28}, "fit": "9 cells of Nb₃B₄(001) on 4 of ZnSe(110), with [3-10] along [1-1-1], in 90.1 Å² and 206 atoms; the film is strained by −1.2% and −2.2% in the plane and +0.9% along its normal", "values": {"electron_barrier_eV": 0.76, "hole_barrier_eV": 1.58, "work_of_separation_J_per_m2": 2.19, "shortest_distance_across_A": 2.63, "interface_dipole_eV": -0.32}, "standard_errors": {}, "definitions": {"electron_barrier_eV": "The substrate's conduction edge less the Fermi level.", "hole_barrier_eV": "The Fermi level less the substrate's valence edge.", "work_of_separation_J_per_m2": "The energy to part the interface into two relaxed slabs, with the film still strained.", "shortest_distance_across_A": "The shortest distance between an atom of the substrate and one of the film.", "interface_dipole_eV": "How far joining raises the film's levels against the substrate's, from where a common vacuum level puts them."}, "search": ["the learned potential PET-MAD, with D3's dispersion, relaxed 32 placings, and has a work of separation of 2.13 J/m² for this one", "ZnSe ends, before relaxing and in one cell of its face, in ZnSe, ZnSe at 2.0 Å", "Nb₃B₄ ends, before relaxing and in one cell of its face, in Nb, B at 0.7 Å, B at 1.7 Å, Nb at 2.6 Å"], "other_endings": [], "bonding": "shortest distance across 2.63 Å (Nb–Se, the film's atom first); contacts within 1.17 times their covalent radii and 0.7 Å of both atoms' shortest: Nb–Se 13.3 per nm² at 2.63–3.09 Å, Nb–Zn 14.4 per nm² at 2.67–3.15 Å", "structure": {"cell_A": [[7.983, 5.645, 0.0], [-7.983, 5.645, 0.0], [0.0, 0.0, 46.08]], "symbols": "Zn Se Zn Se Zn Se Zn Se Zn Se Zn Se Zn Se Zn Se Zn Se Zn Se Zn Se Zn Se Zn Se Zn Se Zn Se Zn Se Zn Se Zn Se Zn Se Zn Se Zn Se Zn Se Zn Se Zn Se Zn Se Zn Se Zn Se Zn Se Zn Se Zn Se Zn Se Zn Se Zn Se Zn Se Zn Se Zn Se Zn Se Zn Se Zn Se Zn Se Nb B B Nb B B Nb Nb B B Nb B B Nb Nb B B Nb B B Nb Nb B B Nb B B Nb Nb B B Nb B B Nb Nb B B Nb B B Nb Nb B B Nb B B Nb Nb B B Nb B B Nb Nb B B Nb B B Nb Nb B B Nb B B Nb Nb B B Nb B B Nb Nb B B Nb B B Nb Nb B B Nb B B Nb Nb B B Nb B B Nb Nb B B Nb B B Nb Nb B B Nb B B Nb Nb B B Nb B B Nb Nb B B Nb B B Nb", "substrate_atoms": 80, "positions_from_the_learned_potential_A": [[-2.0, 8.88, 7.41], [-0.0, 10.0, 6.78], [-3.99, 5.63, 8.84], [-2.0, 7.05, 8.95], [-1.99, 8.48, 10.94], [3.99, 4.25, 10.9], [-3.99, 5.64, 12.91], [-2.0, 7.06, 12.91], [-2.0, 8.47, 14.91], [3.99, 4.23, 14.91], [-3.99, 5.64, 16.91], [-2.0, 7.06, 16.91], [-2.0, 8.47, 18.9], [3.99, 4.23, 18.9], [-3.94, 5.67, 20.85], [-1.96, 7.07, 20.9], [-1.95, 8.54, 22.81], [3.97, 4.19, 22.88], [-3.49, 5.12, 25.11], [-2.18, 7.19, 24.89], [1.99, 3.24, 7.41], [3.99, 4.36, 6.78], [0.0, 11.28, 8.84], [-5.99, 7.05, 8.95], [2.0, 2.83, 10.94], [0.0, 4.25, 10.9], [0.0, 0.0, 12.91], [2.0, 1.41, 12.91], [2.0, 2.82, 14.91], [0.0, 4.23, 14.91], [0.0, 0.0, 16.91], [2.0, 1.41, 16.91], [2.0, 2.82, 18.9], [0.0, 4.23, 18.9], [-0.02, 0.04, 20.84], [-5.97, 7.01, 20.88], [1.99, 2.77, 22.82], [-0.02, 4.16, 22.86], [0.36, 10.48, 25.24], [1.89, 1.83, 25.22], [1.99, 8.88, 7.41], [-3.99, 4.36, 6.78], [0.0, 5.63, 8.84], [2.0, 7.05, 8.95], [2.0, 8.48, 10.94], [0.0, 9.9, 10.9], [0.0, 5.64, 12.91], [2.0, 7.06, 12.91], [2.0, 8.47, 14.91], [-0.0, 9.88, 14.91], [0.0, 5.64, 16.91], [2.0, 7.06, 16.91], [2.0, 8.47, 18.9], [-0.0, 9.88, 18.9], [0.01, 5.62, 20.89], [1.98, 7.05, 20.91], [2.03, 8.62, 22.75], [-0.0, 9.98, 22.87], [0.61, 5.32, 24.9], [1.84, 7.43, 24.86], [-2.0, 3.24, 7.41], [-0.0, 4.36, 6.78], [3.99, 5.63, 8.84], [5.99, 7.05, 8.95], [-1.99, 2.83, 10.94], [-3.99, 4.25, 10.9], [3.99, 5.64, 12.91], [5.99, 7.06, 12.91], [-2.0, 2.82, 14.91], [-3.99, 4.23, 14.91], [3.99, 5.64, 16.91], [5.99, 7.06, 16.91], [-2.0, 2.82, 18.9], [-3.99, 4.23, 18.9], [3.98, 5.66, 20.88], [5.97, 7.06, 20.93], [-2.05, 2.75, 22.97], [-3.94, 4.29, 22.85], [3.6, 4.48, 25.27], [5.68, 7.16, 25.19], [1.99, 1.87, 39.3], [-5.55, 5.32, 38.58], [-4.67, 6.58, 37.64], [-6.88, 6.26, 36.73], [1.54, 9.71, 35.82], [-0.23, 1.56, 34.87], [0.21, 10.65, 34.12], [-5.55, 5.32, 32.28], [1.99, 1.87, 31.54], [-6.88, 6.26, 30.6], [0.65, 2.81, 29.68], [-6.89, 6.26, 28.78], [0.21, 10.66, 27.85], [-0.23, 1.56, 27.03], [-3.34, 5.64, 39.3], [-2.89, 3.44, 38.58], [-2.0, 4.69, 37.64], [-4.22, 4.38, 36.73], [4.2, 7.83, 35.82], [-5.55, 5.32, 34.87], [2.87, 8.77, 34.12], [-2.89, 3.44, 32.28], [-3.33, 5.64, 31.54], [-4.22, 4.38, 30.58], [-4.65, 6.58, 29.67], [-4.23, 4.39, 28.75], [2.87, 8.79, 27.83], [-5.56, 5.38, 27.06], [-0.68, 3.75, 39.3], [-0.23, 1.56, 38.58], [0.66, 2.81, 37.64], [-1.56, 2.5, 36.73], [6.86, 5.95, 35.82], [-2.89, 3.44, 34.87], [5.53, 6.89, 34.12], [-0.23, 1.56, 32.28], [-0.68, 3.76, 31.54], [-1.56, 2.51, 30.6], [-2.01, 4.7, 29.65], [-1.55, 2.49, 28.78], [5.54, 6.87, 27.96], [-2.88, 3.38, 27.08], [0.21, 10.65, 39.3], [0.66, 8.46, 38.58], [1.54, 9.71, 37.64], [-0.67, 9.4, 36.73], [-0.23, 7.2, 35.82], [5.98, 4.7, 34.87], [-1.56, 8.15, 34.12], [0.66, 8.46, 32.28], [0.21, 10.65, 31.54], [-0.68, 9.4, 30.58], [6.87, 5.94, 29.67], [-0.68, 9.42, 28.74], [-1.56, 8.17, 27.85], [5.98, 4.77, 27.04], [2.87, 8.77, 39.3], [3.32, 6.58, 38.58], [4.2, 7.83, 37.64], [1.99, 7.52, 36.73], [2.43, 5.32, 35.82], [0.66, 8.46, 34.87], [1.1, 6.26, 34.12], [3.32, 6.58, 32.28], [2.87, 8.77, 31.53], [1.98, 7.52, 30.57], [1.54, 9.71, 29.65], [2.0, 7.51, 28.72], [1.1, 6.24, 27.83], [0.69, 8.45, 27.02], [5.53, 6.89, 39.3], [5.98, 4.69, 38.58], [6.87, 5.95, 37.64], [4.65, 5.64, 36.73], [-2.89, 9.09, 35.82], [3.32, 6.58, 34.87], [3.76, 4.38, 34.12], [5.98, 4.7, 32.28], [5.53, 6.89, 31.54], [4.65, 5.63, 30.59], [4.2, 7.83, 29.67], [4.64, 5.62, 28.76], [3.77, 4.38, 27.83], [3.36, 6.63, 26.97], [-1.56, 8.14, 39.3], [-1.12, 5.95, 38.58], [-0.23, 7.2, 37.64], [-2.45, 6.89, 36.73], [-2.01, 4.7, 35.82], [-3.78, 7.83, 34.87], [-3.34, 5.64, 34.12], [-1.12, 5.95, 32.28], [-1.56, 8.15, 31.53], [-2.45, 6.89, 30.58], [-2.89, 9.09, 29.65], [-2.45, 6.9, 28.73], [-3.33, 5.64, 27.84], [-3.8, 7.81, 26.97], [1.1, 6.26, 39.3], [1.54, 4.07, 38.58], [2.43, 5.32, 37.64], [0.21, 5.01, 36.73], [0.66, 2.81, 35.82], [-1.12, 5.95, 34.87], [-0.67, 3.76, 34.12], [1.54, 4.07, 32.28], [1.1, 6.26, 31.53], [0.21, 5.01, 30.58], [-0.23, 7.21, 29.64], [0.21, 5.0, 28.74], [-0.68, 3.75, 27.83], [-1.14, 5.96, 27.01], [3.76, 4.38, 39.3], [-3.78, 7.83, 38.58], [-2.89, 9.08, 37.64], [2.87, 3.13, 36.73], [-4.67, 6.58, 35.82], [1.54, 4.07, 34.87], [1.99, 1.87, 34.12], [-3.78, 7.83, 32.28], [3.76, 4.38, 31.54], [2.88, 3.13, 30.59], [2.43, 5.32, 29.64], [2.89, 3.13, 28.77], [1.99, 1.87, 27.96], [1.53, 3.99, 27.05]], "relaxed_positions_A": [[-2.0, 8.88, 7.41], [-0.0, 10.0, 6.78], [-3.99, 5.63, 8.84], [-2.0, 7.05, 8.95], [-1.99, 8.48, 10.94], [3.99, 4.25, 10.9], [-3.99, 5.64, 12.91], [-2.0, 7.06, 12.91], [-2.0, 8.47, 14.91], [3.99, 4.23, 14.91], [-3.99, 5.64, 16.91], [-2.0, 7.06, 16.91], [-2.0, 8.47, 18.9], [3.99, 4.23, 18.9], [-3.94, 5.68, 20.85], [-1.95, 7.06, 20.88], [-1.96, 8.51, 22.83], [3.97, 4.17, 22.87], [-3.46, 5.08, 25.09], [-2.15, 7.18, 24.93], [1.99, 3.24, 7.41], [3.99, 4.36, 6.78], [0.0, 11.28, 8.84], [-5.99, 7.05, 8.95], [2.0, 2.83, 10.94], [0.0, 4.25, 10.9], [0.0, 0.0, 12.91], [2.0, 1.41, 12.91], [2.0, 2.82, 14.91], [0.0, 4.23, 14.91], [0.0, 0.0, 16.91], [2.0, 1.41, 16.91], [2.0, 2.82, 18.9], [0.0, 4.23, 18.9], [-0.03, 0.05, 20.84], [-5.97, 7.02, 20.87], [1.97, 2.76, 22.84], [-0.02, 4.17, 22.87], [0.24, 10.41, 25.26], [1.91, 1.84, 25.25], [1.99, 8.88, 7.41], [-3.99, 4.36, 6.78], [0.0, 5.63, 8.84], [2.0, 7.05, 8.95], [2.0, 8.48, 10.94], [0.0, 9.9, 10.9], [0.0, 5.64, 12.91], [2.0, 7.06, 12.91], [2.0, 8.47, 14.91], [0.0, 9.88, 14.91], [0.0, 5.64, 16.91], [2.0, 7.06, 16.91], [2.0, 8.47, 18.9], [0.0, 9.88, 18.9], [0.01, 5.61, 20.91], [1.98, 7.06, 20.9], [2.0, 8.64, 22.76], [-0.03, 10.0, 22.86], [0.64, 5.33, 24.94], [1.84, 7.48, 24.89], [-2.0, 3.24, 7.41], [-0.0, 4.36, 6.78], [3.99, 5.63, 8.84], [5.99, 7.05, 8.95], [-1.99, 2.83, 10.94], [-3.99, 4.25, 10.9], [3.99, 5.64, 12.91], [5.99, 7.06, 12.91], [-2.0, 2.82, 14.91], [-3.99, 4.23, 14.91], [3.99, 5.64, 16.91], [5.99, 7.06, 16.91], [-2.0, 2.82, 18.9], [-3.99, 4.23, 18.9], [3.97, 5.65, 20.91], [5.96, 7.07, 20.92], [-2.06, 2.76, 22.98], [-3.96, 4.3, 22.82], [3.59, 4.45, 25.27], [5.67, 7.21, 25.21], [1.99, 1.88, 39.39], [-5.55, 5.32, 38.67], [-4.66, 6.58, 37.73], [-6.88, 6.27, 36.82], [1.54, 9.72, 35.91], [-0.23, 1.56, 34.96], [0.21, 10.66, 34.21], [-5.55, 5.33, 32.37], [1.99, 1.88, 31.61], [-6.88, 6.26, 30.66], [0.65, 2.82, 29.74], [-6.88, 6.26, 28.81], [0.21, 10.67, 27.91], [-0.24, 1.57, 27.07], [-3.34, 5.64, 39.39], [-2.89, 3.44, 38.67], [-2.0, 4.7, 37.73], [-4.22, 4.38, 36.82], [4.2, 7.83, 35.91], [-5.55, 5.33, 34.96], [2.87, 8.78, 34.21], [-2.89, 3.44, 32.37], [-3.33, 5.64, 31.61], [-4.22, 4.38, 30.65], [-4.65, 6.58, 29.74], [-4.23, 4.4, 28.79], [2.88, 8.8, 27.89], [-5.55, 5.37, 27.09], [-0.67, 3.76, 39.39], [-0.23, 1.56, 38.67], [0.66, 2.82, 37.73], [-1.56, 2.5, 36.82], [6.86, 5.95, 35.91], [-2.89, 3.44, 34.96], [5.54, 6.89, 34.21], [-0.23, 1.56, 32.37], [-0.68, 3.76, 31.61], [-1.56, 2.51, 30.66], [-2.0, 4.7, 29.73], [-1.56, 2.5, 28.82], [5.53, 6.88, 28.0], [-2.88, 3.41, 27.11], [0.21, 10.66, 39.39], [0.66, 8.46, 38.67], [1.54, 9.71, 37.73], [-0.67, 9.4, 36.82], [-0.23, 7.21, 35.91], [5.98, 4.7, 34.96], [-1.56, 8.15, 34.21], [0.66, 8.46, 32.37], [0.22, 10.66, 31.61], [-0.67, 9.4, 30.65], [6.87, 5.95, 29.74], [-0.68, 9.42, 28.78], [-1.55, 8.18, 27.9], [5.96, 4.76, 27.07], [2.87, 8.77, 39.39], [3.32, 6.58, 38.67], [4.21, 7.83, 37.73], [1.99, 7.52, 36.82], [2.43, 5.32, 35.91], [0.66, 8.46, 34.96], [1.1, 6.27, 34.21], [3.32, 6.58, 32.37], [2.87, 8.78, 31.6], [1.99, 7.52, 30.64], [1.54, 9.72, 29.72], [1.99, 7.52, 28.75], [1.1, 6.25, 27.89], [0.67, 8.46, 27.04], [5.53, 6.89, 39.39], [5.98, 4.7, 38.67], [6.87, 5.95, 37.73], [4.65, 5.64, 36.82], [-2.89, 9.09, 35.91], [3.32, 6.58, 34.96], [3.76, 4.39, 34.21], [5.98, 4.7, 32.37], [5.53, 6.89, 31.61], [4.65, 5.64, 30.65], [4.19, 7.84, 29.73], [4.65, 5.62, 28.81], [3.76, 4.39, 27.91], [3.36, 6.6, 27.0], [-1.56, 8.15, 39.39], [-1.12, 5.95, 38.67], [-0.23, 7.21, 37.73], [-2.45, 6.89, 36.82], [-2.0, 4.7, 35.91], [-3.78, 7.83, 34.96], [-3.33, 5.64, 34.21], [-1.12, 5.95, 32.37], [-1.56, 8.15, 31.6], [-2.44, 6.9, 30.64], [-2.89, 9.09, 29.73], [-2.44, 6.9, 28.77], [-3.34, 5.64, 27.91], [-3.78, 7.83, 27.02], [1.1, 6.27, 39.39], [1.54, 4.07, 38.67], [2.43, 5.32, 37.73], [0.21, 5.01, 36.82], [0.66, 2.82, 35.91], [-1.12, 5.95, 34.96], [-0.67, 3.76, 34.21], [1.54, 4.07, 32.37], [1.1, 6.27, 31.6], [0.21, 5.01, 30.65], [-0.23, 7.21, 29.71], [0.21, 5.01, 28.78], [-0.68, 3.75, 27.9], [-1.15, 5.95, 27.05], [3.76, 4.38, 39.39], [-3.78, 7.83, 38.67], [-2.89, 9.09, 37.73], [2.87, 3.13, 36.82], [-4.67, 6.58, 35.91], [1.54, 4.07, 34.96], [1.99, 1.88, 34.21], [-3.78, 7.83, 32.37], [3.76, 4.38, 31.61], [2.88, 3.14, 30.65], [2.43, 5.32, 29.72], [2.89, 3.14, 28.81], [2.0, 1.87, 28.01], [1.54, 4.0, 27.09]], "largest_force_eV_per_A": 0.078}, "notes_on_the_results": {"warnings": ["The joined cell has rearranged, moving an atom of Zn in ZnSe by 1.3 Å, and another search could end elsewhere.", "The crystals have begun to react or mix, and the values include that. These atoms have lost at least half of their shortest bonds to their own crystal, and are bonded to the other: 1 Zn of ZnSe (from Se to Nb) and 1 Se of ZnSe (from Zn to Nb)."]}, "run_times": ["structure search with the learned potential PET-MAD and D3 (206 atoms): 431 s on 16 vCPUs (AMD EPYC).", "r²SCAN+rVV10 potentials and edges of a bulk crystal in our DFT code (2 atoms): 5 s on 16 vCPUs (Intel Xeon).", "HSE06 band edges of a bulk crystal in our DFT code (2 atoms): 6 s on 16 vCPUs (AMD EPYC).", "r²SCAN+rVV10 relaxation of a slab in our DFT code, 3 runs (80 to 206 atoms): 36 to 1,082 s each on 16 vCPUs (AMD EPYC).", "r²SCAN+rVV10 single point of a slab in our DFT code (206 atoms): 648 s on 60 vCPUs (Intel Xeon).", "r²SCAN+rVV10 single point of a slab in our DFT code, 2 runs (80 to 126 atoms): 57 to 88 s each on 16 vCPUs (AMD EPYC)."]}